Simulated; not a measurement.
{"formula": "TeAt2", "space_group": "P1", "property": "orbital make-up of the electronic states", "method": {"name": "r²SCAN+rVV10, with Löwdin's projections of the states", "program": "our DFT code", "known_error": "In our tests on 61 crystals, our DFT code and VASP agreed within 0.05 eV on a centre and 1 point on a share nine times in ten, but another choice of orbitals often changes a share by 10 to 60% of itself, and typically moves a centre by 0.1 eV, or by 0.3 for an early metal's d and 0.7 for a metal's p."}, "notes": ["Our DFT code projects the states on free atoms' orbitals, made orthogonal by Löwdin's method, and our own script averages over energy, so counts and shares are approximate.", "A shell's centre is the mean energy of the middle 80% of its filled states, over all its element's atoms, and its marks are the means around their 10% and 90% points. Its count includes its share of the bonds, so a formally empty shell has one too.", "Energies are from the valence-band top, and states are counted down to −17 eV. A shell may have gaps between its marks, so its centre is a mean and needn't be a level. Weight in a distant band can pull a mark far out, and the centre too.", "The shares of the highest filled and the lowest empty state are means over any states that are degenerate with them. Those within 0.3 eV can differ, since a flatter band nearby can outweigh that state.", "The rest of the states lies in shells that aren't named, such as most elements' outer s, or in no orbital, as between the atoms.", "These states are calculated without spin–orbit coupling, which would split At 6p and Te 5p.", "The remaining notes are on the crystal's structure and ground state.", "Nearly all the compounds of At from which the hull is built are copies of like elements' compounds, so a missing competing phase is likelier than usual.", "Spin–orbit coupling, left out unless a result names it, is strong in At. In our r²SCAN tests it raised four astatides' formation energies by 0.2 eV per At atom, lowered KAtF₄'s by as much, and narrowed the astatides' gaps by up to 0.9 eV.", "The gap in r²SCAN+rVV10 is typically 20 to 30% too narrow, by our tests.", "With spin–orbit coupling a gap in r²SCAN+rVV10 is usually too narrow, so it needn't be nearer the real one than the gap without."], "values": {"filled_shells": {"Te 5s": {"electrons_per_atom": 1.9, "centre_eV": -11.02, "lower_mark_eV": -13.1, "upper_mark_eV": -7.3}, "Te 5p": {"electrons_per_atom": 3.9, "centre_eV": -2.84, "lower_mark_eV": -5.7, "upper_mark_eV": -0.6}, "At 6p": {"electrons_per_atom": 5.0, "centre_eV": -1.76, "lower_mark_eV": -4.1, "upper_mark_eV": -0.5}}, "shares_within_0.3_eV_of_the_valence_band_top_percent": {"At 6p": 60, "Te 5p": 37, "the rest": 2}, "shares_within_0.3_eV_of_the_conduction_band_bottom_percent": {"At 6p": 58, "Te 5p": 34, "Te 5s": 4, "the rest": 4}, "shares_of_the_highest_filled_state_percent": {"At 6p": 56, "Te 5p": 41, "the rest": 3}, "shares_of_the_lowest_empty_state_percent": {"Te 5p": 47, "At 6p": 44, "Te 5s": 5, "the rest": 5}}, "structure": {"cell": {"a": 6.527, "b": 6.745, "c": 8.815, "alpha": 78.32, "beta": 84.15, "gamma": 59.09}, "sites": [["Te", "1a", 0, 0, 0], ["Te", "1a", -0.0004, 0.2681, 0.7107], ["At", "1a", 0.0878, 0.5878, 0.3539], ["At", "1a", 0.5493, 0.4267, 0.5707], ["At", "1a", 0.55, 0.2894, 0.1389], ["At", "1a", 0.932, 0.668, 0.8548]], "relaxed_in": "r²SCAN+rVV10", "starting_structure": "a guess, made by putting other elements into another crystal's structure, with its cell estimated from like compounds, by learned potentials and a fit to DFT's volumes"}, "ground_state": {"method": "r²SCAN+rVV10", "program": "our DFT code", "energy_above_hull_meV_per_atom": 69, "magnetic_order": "none"}, "notes_on_the_results": {"notes": ["The remaining notes are on the crystal's structure and ground state.", "The crystal's structure is within 0.1 Å of space group C2.", "Another structure of this formula, one built by analogy with a form of TeBr₂, in space group P1, made of separate Te₂At₄ molecules, lies 36 meV per atom below the crystal."]}, "run_times": {"this_property": ["Our DFT code, r²SCAN+rVV10 single point with density of states (6 atoms, 75 k-points, 700-point k-mesh for the density of states): 1.9 min on 16 vCPUs (Intel Xeon)."]}}